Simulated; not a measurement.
{"reaction": "MoCp(CO)(NO) + Cl2 → MoCpCl2(CO)(NO)", "what": "Oxidative addition in the gas: the metal inserts into the Cl–Cl bond of Cl2.", "abbreviations": {"Cp": "cyclopentadienyl, C5H5"}, "about": "One reaction of two uncharged molecules in the gas. The first is a precursor for atomic layer or chemical vapour deposition, a fragment of one or the product of its earlier exchanges, and the other a co-reactant, etchant, by-product or radical that it may meet. Such reactions run where doses overlap, and are only analogues of those on a surface. The reaction was listed by rule, so the same pair may react faster in another way, and its molecules may never have been made. Each is taken as a monomer, though some, such as BH3 and many of Al's, dimerise. Formulas show which atoms are joined, and no multiple bonds.", "method": {"program": "PySCF 2.15.1, in Gaussian basis sets with density fitting. Elements beyond Kr have scalar-relativistic core potentials, and lighter ones no relativity.", "search": "The learned potential OrbMol-v2 searched each molecule's shapes, conformers and spins. It sought the path from random guesses with the bonds half made, and by drawing the free molecules together, and followed each saddle down on both sides. Isomers of one complex are taken to interconvert freely.", "structures": "The lowest few forms of each molecule and the lowest path's saddles were relaxed in ωB97X-D3(BJ), in def2-TZVP with def2-SVP on C and H. So were that path's intermediates, and the reactants' complex and the deepest one where the potential binds them by over 34 kJ/mol, in one whole spin. That functional also gave the harmonic vibrations (by finite differences), the dipoles, the Mayer bond orders and the Hirshfeld charges, whose free atoms are spherical, spin-restricted Hartree–Fock ones. A structure that is marked as repeated is ωB97X-V's instead, as are its vibrations.", "energies": "Single points on those structures in def2-TZVPD, with no counterpoise correction. ωB97M-V is the main method, and each molecule has the spin that is lowest in it. Open shells are unrestricted, and so is a singlet saddle, pair's complex or molecule with a partly filled d shell, where ωB97X-D3(BJ) finds that lower. Those states were tested for stability only in that functional, from which the others start. The d⁰ molecules of Cr, Ru and Os were tested too, unless a doubt says otherwise, but are taken as open shells only where all four functionals prefer that by 8 kJ/mol or more, since exact exchange favours it. Other singlet molecules are restricted and untested. r²SCAN has no exact exchange, and usually puts barriers too low. Spin–orbit coupling is left out, but for the levels of free O, OH and halogen atoms, which are from separate first-order PBE0 runs in our DFT code.", "thermal_terms": "Ideal gases at 1 bar, of rigid rotors with unscaled harmonic vibrations, each in one conformer. The entropy of modes under about 100 cm⁻¹ is damped by Grimme's formula. All the methods share these terms."}, "known_errors": ["Against measurements on small molecules, ωB97M-V missed three of our five marks. Its reaction enthalpies are off by 7 kJ/mol on average (8%) in 27 cases with no transition metal, which passed, and by 20 (24%) in 14 with one, which missed. Its 16 rates of abstraction are off threefold on average, which passed. Its 12 other rates are off twentyfold, and their changes between like cases by 106%, which missed. The worst are its only two of transition metals: Ti(NMe2)4 with NH3 is ten million times too slow, for no known reason, and Fe(CO)4 with H2, which changes spin, 20,000 times too fast. Its 20 activation energies are off by 7 kJ/mol (42%), which missed. In that order CCSD(T), which lacks that Ti case, is off by 6%, 16%, elevenfold, eightfold and 21%. Four more cases have no calculated rate. Nearly all the rates are of silanes and germanes, and none is of Mo, W, Ru, Rh or Ir, nor of an exchange between centres, a silylation, an addition to an oxo or a transfer of O.", "In 47 random cases with a rate, most of them small, a separate search from other random starts gave one over ten times higher in 1 (2%), by 300,000 times, and over ten times lower in 2.", "DFT refines only the potential's lowest saddle for a stage, unless that fails. "], "molecules": {"MoCp(CO)(NO)": {"repeated": "So it was repeated in ωB97X-V, which gave any structure and vibrations here. ", "spin": "singlet", "other_spins_over_it_kJ_mol": {"triplet": {"ωB97M-V": 16.7, "PW6B95-D3(BJ)": 25.8, "PBE0-D3(BJ)": 17.0, "r²SCAN-D4": 19.1}}, "charges_e": ["Mo +0.43"], "dipole_D": 4.11, "symmetry_number": 1}, "Cl2": {"spin": "singlet", "reacting_bonds": ["Cl–Cl 1.98 Å, order 1.10"], "charges_e": ["Cl -0.00"], "dipole_D": 0.0, "symmetry_number": 2}, "MoCpCl2(CO)(NO)": {"spin": "singlet", "reacting_bonds": ["Mo–Cl 2.43 Å, order 0.97"], "charges_e": ["Mo +0.49"], "dipole_D": 4.28, "symmetry_number": 1}}, "the_parted_bond_in_the_product": "Cl–Cl 4.60 Å, order 0.02", "reaction_enthalpy_at_298_K_kJ_mol": {"ωB97M-V": -376.1, "PW6B95-D3(BJ)": -370.6, "PBE0-D3(BJ)": -368.7, "r²SCAN-D4": -384.8, "range": "16.1 kJ/mol, 4% of their mean size", "signs": "agree"}, "of_which_zero_point_kJ_mol": 7.3, "reaction_entropy_at_298_K_J_mol_K": -157.8, "ωB97M-V_reaction_free_energy_at_1_bar_kJ_mol": {"100 °C": -317.0, "200 °C": -301.1, "300 °C": -285.4, "400 °C": -269.7}, "doubts": ["A single product has to lose its energy in collisions, so at a reactor's low pressure the rate can be far lower, or the product may fall apart in another way.", "Some of these results are doubtful; see the notes after them."], "notes_on_the_results": {"doubts": ["Its highest saddle lies below the free reactants in electronic energy, where transition-state theory overstates the rate. No barrier was sought on the way into the complex before it.", "The product's values are for its lowest isomer, whose new ligands are 142° apart. The path may end in a higher isomer that has them side by side, and no way between the two was sought."]}, "run_times": ["search over shapes, conformers and spins, with the learned potential OrbMol-v2, 3 runs (2 to 17 atoms): 12 to 116 s each on 4 vCPUs (AMD EPYC, Intel Xeon).", "ωB97X-D3(BJ) relaxations and vibrations, and single points in four functionals, in PySCF (15 atoms): 5,274 s on 8 vCPUs (AMD EPYC).", "ωB97X-D3(BJ) relaxations and vibrations, and single points in four functionals, in PySCF (2 atoms): 15 s on 4 vCPUs (Intel Xeon).", "ωB97X-D3(BJ) relaxations and vibrations, and single points in four functionals, in PySCF (17 atoms): 4,116 s on 16 vCPUs (AMD EPYC).", "search for a reaction's path, with the learned potential OrbMol-v2 (17 atoms): 681 s on 16 vCPUs (AMD EPYC).", "ωB97X-D3(BJ) saddle search and vibrations, and single points in four functionals, in PySCF (17 atoms): 7,410 s on 16 vCPUs (AMD EPYC).", "ωB97X-D3(BJ) relaxation of a complex, in PySCF (17 atoms): 4,528 s on 16 vCPUs (AMD EPYC).", "ωB97X-V relaxations and vibrations, and single points in four functionals, in PySCF (15 atoms): 2,384 s on 32 vCPUs (AMD EPYC)."]}